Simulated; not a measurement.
{"formula": "CeMgPd5P2", "space_group": "P4/mmm", "property": "magnetic ground state among collinear orders", "method": {"name": "r²SCAN", "program": "dft", "known_error": "On compounds of Ce, Yb and the actinides in our tests, it told rightly whether a magnet has a net moment or is an antiferromagnet in 29 of 41, and gave moments to 30 of 43 that have no magnetic order. Its competing phases and elements may have used any of our builds. Put on one zero, their energies agreed within 0.13 meV per atom in nine of ten, but about one magnetic run in fifty ended in another state."}, "notes": ["The moments are spins alone, and a site's is that within a sphere whose radius is about 0.4 of its atom's shortest bond.", "The polarisation is averaged over about 0.1 eV.", "r²SCAN leaves the 4f electron of trivalent Ce at the Fermi level, which can make an insulator a metal. A partly filled 4f shell has several states in r²SCAN, and a calculation can end in one that is up to 0.1 eV per atom above the lowest.", "r²SCAN can give a metal moments that are too large, or that the real one lacks, and can choose the wrong order.", "The moment on Ce is the spin alone, without the orbital moment, which opposes the spin and is usually larger."], "caution": "Some of these results are doubtful; see the notes after them.", "structure": {"cell": {"a": 4.118, "c": 8.608}, "sites": [["Ce", "1a", 0, 0, 0], ["Mg", "1b", 0, 0, 0.5], ["Pd", "1d", 0.5, 0.5, 0.5], ["Pd", "4i", 0, 0.5, 0.2778], ["P", "2h", 0.5, 0.5, 0.1322]], "relaxed_in": "r²SCAN", "starting_structure": "a guess, made by putting other elements into another crystal's structure, and relaxing or resizing it with learned potentials"}, "values": {"magnetic_order": "ferromagnetic", "kind_of_order_is_decided_in_this_method": false, "net_moment_μB_per_formula_unit": 0.98, "magnetisation_T": 0.078, "site_moments_μB": {"Ce": 0.91}, "spin_polarisation_at_fermi_level_percent": 9, "list_of_orders": [{"order": "spins opposed in all of the Ce–Ce pairs at 4.12 Å and all at 8.61 Å", "energy_meV_per_magnetic_atom": -162}, {"order": "spins opposed in all of the Ce–Ce pairs at 4.12 Å and none at 8.61 Å", "energy_meV_per_magnetic_atom": -4.7}, {"order": "parallel spins", "energy_meV_per_magnetic_atom": 0}, {"order": "spins opposed in half of the Ce–Ce pairs at 4.12 Å and none at 8.61 Å", "energy_meV_per_magnetic_atom": 0.0}]}, "ground_state": {"method": "r²SCAN", "program": "dft", "energy_above_hull_meV_per_atom": 0}, "notes_on_the_results": {"notes": ["By their coarse meshes of k-points, the list's energies can be several meV off.", "The magnetic order is undecided, since the lowest states are too close to rank with confidence. One of them has opposed spins and no net moment, and the values are for another.", "This is the lowest state found from seven collinear starts. The list's distances and energies, per Ce, are from rougher runs with fewer k-points, on the structure relaxed from parallel spins. With the two compared states relaxed and with the full k-points, the lowest of them no longer lies lower. The list leaves out further states, from +1.4 up.", "The rougher runs and the final ones disagree by far more than their k-points explain, so they probably reached different fillings of the orbitals. So the differences from parallel spins in the list aren't couplings of the spins, and the order is in doubt."]}}